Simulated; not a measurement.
{"property": "how strain changes a point defect's energies", "host": "zinc-blende InP", "formula": "InP", "defect": "Be on a site of In", "symbol": "Be_In", "method": "Plane-wave PAW DFT, in a supercell of 256 sites with one k-point away from Γ, Gaussian smearing of 0.01 eV and no symmetry, at 0 K and without vibrations, dispersion or spin–orbit coupling. Each charge starts from its own lowest site, structure and spin, which a search of many sites, rebonded shapes and random moves had found in r²SCAN and HSE06, without strain and with an older build. HSE06 relaxed the atoms to 0.005 eV/Å without strain, and to 0.01 at each strain of the series. DD-r²SCAN and r²SCAN each moved the atoms again, without strain. Each method has its own lattice and elastic constants, and its cutoff's middle is 390 eV in HSE06, 450 eV in DD-r²SCAN and 450 eV in r²SCAN. DD-r²SCAN is a dielectric-dependent global hybrid on r²SCAN, whose 10.3% of exact exchange is the inverse of r²SCAN's optical permittivity. Each relaxed cell was searched for lower electronic states. A strained one starts from the unstrained structure and magnetic order, so another form may come lower under strain. Dipoles come from the stress less the perfect supercell's, averaged over the defect's own symmetry. Charged formation energies have Kumagai and Oba's correction, with r²SCAN's static permittivity and its slope in the strain. Their dipoles take the band edge's own slope, in place of the program's estimated offset.", "known_error": "Against measurements, and as a share of their mean size, HSE06 missed the volumes of 12 dopants in Si, Ge, GaAs and diamond by 20% on average, the pressure shifts of 16 levels in Si, Ge, GaAs and InP by 19%, and the traceless dipoles of 6 defects in Si and diamond by 26%, with every clear sign right. Most of those levels' shifts are largely the band's own. No other host was checked, and so no oxide or nitride.", "definitions": "Strain and stress are positive in tension. The conventional cell's a lies along x and its b in the plane of x and y, and tensors are listed as xx, yy, zz, yz, xz and xy. The elastic dipole is minus the formation energy's slope in the strain, with the atoms' chemical potentials fixed. The relaxation volume is that energy's slope in the pressure, where 1 Å³ is 6.24 meV/GPa. It's the crystal's change of volume at a fixed number of sites. An atom's listed neighbours are only its nearest, and may leave out bonds that are over about a tenth longer. A charged defect's values depend on where its electrons go, and have the Fermi level tied to the valence band's top unless they name the conduction band. Where a strain splits either edge, dipoles and slopes take its mean, while the series takes the highest valence state and the lowest conduction one. Under biaxial strain the crystal is a film on the named plane with a free face, and under uniaxial stress a bar along the named direction with free sides, both by linear elasticity.", "notes": [], "host_crystal": {"space_group": "F-43m", "a_b_c_Å": {"HSE06": [5.902, 5.902, 5.902], "DD-r²SCAN": [5.892, 5.892, 5.892], "r²SCAN": [5.907, 5.907, 5.907]}, "volume_per_atom_Å3": {"HSE06": 25.7, "DD-r²SCAN": 25.57, "r²SCAN": 25.76}, "bulk_modulus_GPa": {"HSE06": 69, "DD-r²SCAN": 71, "r²SCAN": 68}, "elastic_constants_in_HSE06_GPa": {"C11": 100, "C12": 54, "C44": 47}, "band_gap_eV": {"HSE06": 1.36, "DD-r²SCAN": 1.53, "r²SCAN": 1.03}, "gap_under_pressure_meV_per_GPa": {"HSE06": 88.5, "DD-r²SCAN": 87.7, "r²SCAN": 85.5}, "dipole_to_add_per_unit_charge_for_the_conduction_band_in_HSE06_eV": [6.1, 6.1, 6.1, 0.0, 0.0, 0.0]}, "states": [{"charge": -1, "net_spin_μB": 0, "structure_in_HSE06": {"point_group_within_0.04_Å": "-43m", "in_words": "One Be has 4 P at 2.26 Å, and lies on a site of In, which in the perfect crystal has 4 neighbours at a mean 2.56 Å.", "nearest_atoms_Å": ["Be 0.00 0.00 0.00", "P -1.30 -1.30 -1.30", "P 1.30 1.30 -1.30", "P 1.30 -1.30 1.30", "P -1.30 1.30 1.30"]}, "Bader_charges_and_volumes_in_HSE06": "Be +1.58 e and 2.8 Å³; the perfect host's In +0.99 e and 21.4 Å³; the perfect host's P -0.99 e and 30.0 Å³", "elastic_dipole_eV": {"HSE06": [-11.0, -11.0, -11.0, 0.0, 0.0, 0.0], "DD-r²SCAN": [-11.0, -11.0, -11.0, 0.0, 0.0, 0.0], "r²SCAN": [-10.9, -10.9, -10.9, 0.0, 0.0, 0.0]}, "relaxation_volume_Å3": {"HSE06": -25.6, "DD-r²SCAN": -24.8, "r²SCAN": -25.5}, "relaxation_volume_with_the_Fermi_level_at_the_conduction_band_Å3": {"HSE06": -39.7, "DD-r²SCAN": -38.8, "r²SCAN": -39.2}, "slopes_of_the_formation_energy": {"meV_per_%_of_biaxial_strain": {"(0 0 1)": {"HSE06": 103, "DD-r²SCAN": 100, "r²SCAN": 99}}, "meV_per_%_of_strain_under_uniaxial_stress": {"[1 1 0]": {"HSE06": 51, "DD-r²SCAN": 50, "r²SCAN": 49}}}}], "agreement_of_the_methods": "Each of the defect's volumes and slopes has 3 methods. Of the 4 that aren't close to zero, they agree on every sign, and their range is a median 3% of the largest size.", "series_in_HSE06": {"hydrostatic_pressure": {"volume_change_%": [-1.5, 0.0, 1.5], "pressure_GPa": [1.08, 0.0, -1.0], "band_gap_eV": [1.456, 1.364, 1.272], "charge_-1": {"change_in_formation_energy_meV": [-171, 0, 161], "mean_distance_from_Be_to_its_4_nearest_P_Å": [2.243, 2.26, 2.278]}}, "biaxial_strain_on_(0 0 1)": {"strain_%": [-2.0, -1.0, 0.0, 1.0, 2.0], "stress_GPa": [-2.05, -0.99, 0.0, 0.94, 1.82], "volume_change_per_unit_strain": 0.93, "band_gap_eV": [1.398, 1.384, 1.364, 1.24, 1.119], "rise_of_the_valence_top_beyond_its_mean_slope_meV": [75, 36, 0, 66, 127], "what_spin–orbit_coupling_would_add_to_that_rise_meV": [-3, -2, 0, -21, -28], "charge_-1": {"change_in_formation_energy_meV": [-284, -140, 0, 36, 74], "mean_distance_from_Be_to_its_4_nearest_P_Å": [2.239, 2.25, 2.26, 2.271, 2.282]}}, "uniaxial_stress_along_[1 1 0]": {"strain_%": [-1.0, 0.0, 1.0], "stress_GPa": [-0.97, 0.0, 0.94], "volume_change_per_unit_strain": 0.46, "band_gap_eV": [1.339, 1.364, 1.302], "rise_of_the_valence_top_beyond_its_mean_slope_meV": [51, 0, 32], "what_spin–orbit_coupling_would_add_to_that_rise_meV": [-18, 0, -8], "charge_-1": {"change_in_formation_energy_meV": [-103, 0, 18], "mean_distance_from_Be_to_its_4_nearest_P_Å": [2.255, 2.26, 2.266]}}}, "run_times": ["HSE06 relaxation and search for lower states of the perfect supercell, in the DFT code (256 atoms): 72 s on one H200.", "HSE06 relaxation and search for lower states, in the DFT code (256 atoms): 74 s on one H100.", "HSE06 relaxations and searches for lower states under strain of the perfect supercell, in the DFT code, 3 runs (256 atoms): 112 to 225 s each on one H200.", "HSE06 relaxations and searches for lower states under strain, in the DFT code (256 atoms): 586 s on one H100.", "DD-r²SCAN relaxation and search for lower states of the perfect supercell, in the DFT code (256 atoms): 83 s on one H200.", "DD-r²SCAN relaxation and search for lower states, in the DFT code (256 atoms): 97 s on one H100.", "r²SCAN relaxation and search for lower states of the perfect supercell, in the DFT code (256 atoms): 167 s on 32 vCPUs (AMD EPYC).", "r²SCAN relaxation and search for lower states, in the DFT code (256 atoms): 319 s on 32 vCPUs (AMD EPYC 9755)."]}